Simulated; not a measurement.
{"formula": "Ba2CaWN4", "space_group": "Pbca", "property": "orbital make-up of the electronic states", "method": {"name": "r²SCAN, with Löwdin's projections of the states", "program": "our DFT code", "known_error": "In our tests on 61 crystals, our DFT code and VASP agreed within 0.05 eV on a centre and 1 point on a share nine times in ten, but another choice of orbitals often changes a share by 10 to 60% of itself, and typically moves a centre by 0.1 eV, or by 0.3 for an early metal's d and 0.7 for a metal's p."}, "notes": ["Our DFT code projects the states on free atoms' orbitals, made orthogonal by Löwdin's method, and our own script averages over energy, so counts and shares are approximate.", "A shell's centre is the mean energy of the middle 80% of its filled states, over all its element's atoms, and its marks are the means around their 10% and 90% points. Its count includes its share of the bonds, so a formally empty shell has one too.", "What a shell has below the lowest energy that is counted, as in the 2s bands of N, O and F, is left out, so its count can be short.", "Energies are from the valence-band top, and states are counted down to −12 eV, or −17 for Ba 5p. A shell may have gaps between its marks, so its centre is a mean and needn't be a level. Weight in a distant band can pull a mark far out, and the centre too.", "The shares of the highest filled and the lowest empty state are means over any states that are degenerate with them. Those within 0.3 eV can differ, since a flatter band nearby can outweigh that state.", "The rest of the states lies in shells that aren't named, such as most elements' outer s, or in no orbital, as between the atoms. Most metals' empty p shells aren't projected on, so their neighbours' counts and shares take in part of that weight.", "The empty d shells of Ba and Ca are projected on for the shares, and not for the counts.", "The d shells of Ba and Ca are wide enough to take in part of the neighbours' states, so their weight in the filled states can be too high.", "These states are calculated without spin–orbit coupling, which would split Ba 5p and W 5d.", "The remaining notes are on the crystal's structure and ground state.", "The gap in r²SCAN is typically 20 to 30% too narrow, by our tests."], "structure": {"cell": {"a": 9.973, "b": 11.991, "c": 10.382}, "sites": [["Ba", "8c", 0.1188, 0.1439, 0.037], ["Ba", "8c", 0.1951, 0.617, 0.7383], ["Ca", "8c", 0.0351, 0.6041, 0.1163], ["W", "8c", 0.2177, 0.6223, 0.4062], ["N", "8c", 0.0879, 0.5316, 0.3278], ["N", "8c", 0.1317, 0.7267, 0.5127], ["N", "8c", 0.1688, 0.1963, 0.2916], ["N", "8c", 0.1716, 0.0319, 0.5076]], "relaxed_in": "r²SCAN", "starting_structure": "a guess, made by putting other elements into another crystal's structure, and relaxing or resizing it with learned potentials"}, "values": {"filled_shells": {"Ba 5p": {"electrons_per_atom": 6.0, "centre_eV": -11.78, "lower_mark_eV": -13.3, "upper_mark_eV": -10.8}, "W 5d": {"electrons_per_atom": 3.9, "centre_eV": -2.9, "lower_mark_eV": -6.1, "upper_mark_eV": -2.5}, "N 2p": {"electrons_per_atom": 4.4, "centre_eV": -1.52, "lower_mark_eV": -3.1, "upper_mark_eV": -0.2}}, "shares_within_0.3_eV_of_the_valence_band_top_percent": {"N 2p": 86, "Ba 5d": 7, "Ca 3d": 3, "W 5d": 1, "the rest": 4}, "shares_within_0.3_eV_of_the_conduction_band_bottom_percent": {"Ba 5d": 46, "W 5d": 19, "Ca 3d": 15, "N 2p": 10, "the rest": 10}, "shares_of_the_highest_filled_state_percent": {"N 2p": 89, "Ba 5d": 4, "Ca 3d": 3, "the rest": 4}, "shares_of_the_lowest_empty_state_percent": {"Ba 5d": 39, "W 5d": 22, "Ca 3d": 20, "N 2p": 8, "the rest": 11}}, "ground_state": {"method": "r²SCAN", "program": "our DFT code", "energy_above_hull_meV_per_atom": 0, "magnetic_order": "none"}, "notes_on_the_results": {"notes": ["The highest energy at which Ba 5p holds most of the states is −10.63 eV, and the next band begins 7.10 eV above that."]}, "run_times": {"this_property": ["Our DFT code, r²SCAN single point with density of states, 2 runs (64 atoms, 3×3×3 k-mesh, 180-point k-mesh for the density of states): 3.9 to 6.7 min each on 16 vCPUs.", "Of these, the runs added for the analysis of the shells (methods run: r²SCAN) used 63 vCPU-minutes.", "Of these, the runs added for the analysis of the band edges (methods run: r²SCAN) used 1.8 vCPU-hours.", "A calculation may also rest on runs that weren't added for it."]}}